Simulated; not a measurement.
{"material": "amorphous Ge₃₈Te₄₄S₁₈", "family": "chalcogenide glasses", "design": {"Ge": 38, "As": 0, "Sb": 0, "Si": 0, "Ga": 0, "chalcogens": {"Te": 71, "S": 29}}, "nominal_atomic_percent": {"Ge": 38, "Te": 44.02, "S": 17.98}, "method": "One small cell of this glass, which a learned potential quenched from the melt. r²SCAN-D3 in the DFT code relaxed the atoms without spin, in a cell whose volume the potential had set, and HSE06 was run on the result. A gap lies between a cell's highest filled and lowest empty levels at Γ. The gap without tail states leaves about four orbitals per hundred atoms out of each band. The formation energy is from the elements' crystals, with no correction. The quench is many orders of magnitude faster than any real melt's, and the glass has no hydrogen or pores, so a deposited film may be denser or lighter. This composition may crystallise or unmix when it is really melted. In tests r²SCAN-D3 lowered the potential's resting cells by 20 to 75 meV/atom, so the potential's structures are approximate.", "check_against_measurements": "None of these values has been checked against measurements.", "atoms_in_the_cell": {"Ge": 31, "S": 15, "Te": 36}, "shows_crystalline_order": false, "formation_energy_ev_per_atom": -0.027, "r2scan_gap_ev": 0.343, "r2scan_gap_without_tail_states_ev": 1.032, "hse06_gap_ev": 0.566, "hse06_gap_without_tail_states_ev": 1.382, "relaxation": {"converged": true, "steps": 22, "energy_change_ev": -2.388, "largest_force_left_ev_per_angstrom": 0.051}, "structure_from_the_learned_potential": {"cubic_cell_side_angstrom": 13.693, "positions_angstrom": {"Ge": [[7.353, 1.001, 9.406], [5.39, 12.625, 1.335], [9.425, 1.685, 12.122], [2.062, 2.406, 10.246], [11.374, 1.091, 5.927], [8.525, 8.261, 7.189], [3.413, 1.343, 0.662], [13.571, 0.27, 12.611], [3.242, 7.158, 8.097], [9.755, 6.095, 7.754], [2.549, 7.824, 4.414], [12.045, 9.034, 8.625], [12.963, 3.95, 6.652], [0.142, 8.279, 3.611], [8.54, 5.174, 12.659], [4.504, 1.341, 3.083], [12.19, 4.079, 3.189], [2.132, 4.485, 2.732], [8.163, 10.477, 2.862], [6.087, 2.148, 11.244], [10.999, 11.043, 5.447], [2.69, 0.423, 6.227], [9.381, 11.664, 8.777], [9.481, 4.614, 5.737], [6.542, 5.396, 9.207], [12.516, 10.266, 10.933], [5.592, 4.915, 4.705], [8.495, 7.965, 0.016], [9.044, 2.82, 4.023], [5.294, 10.129, 1.009], [2.846, 10.708, 6.564]], "S": [[9.64, 9.297, 9.038], [10.334, 3.274, 2.234], [11.575, 5.348, 5.008], [4.961, 12.882, 3.56], [4.024, 9.323, 5.258], [9.536, 1.285, 9.934], [3.332, 2.116, 4.856], [6.327, 9.163, 2.77], [9.517, 0.704, 4.713], [7.979, 5.986, 0.996], [7.382, 1.461, 12.988], [11.044, 2.757, 7.398], [10.257, 3.744, 12.461], [9.401, 7.09, 11.842], [8.669, 4.757, 9.192]], "Te": [[2.84, 5.015, 9.895], [6.021, 4.843, 11.775], [8.372, 10.856, 5.526], [13.401, 2.067, 4.472], [1.316, 12.213, 5.05], [4.138, 6.397, 2.778], [0.769, 12.039, 11.054], [7.856, 6.409, 4.566], [6.148, 7.901, 8.52], [10.117, 9.239, 1.588], [6.958, 1.896, 6.959], [11.026, 13.637, 13.406], [2.785, 9.374, 0.792], [13.592, 10.505, 2.208], [3.806, 0.735, 11.53], [1.142, 0.158, 1.228], [2.011, 5.908, 6.097], [4.974, 3.601, 8.051], [12.092, 6.345, 8.894], [3.334, 7.808, 12.272], [6.841, 12.157, 9.758], [11.633, 12.236, 3.216], [12.815, 8.565, 12.905], [6.579, 9.373, 12.582], [13.512, 2.651, 11.561], [8.019, 12.692, 1.487], [11.925, 8.632, 5.595], [13.619, 6.073, 1.942], [4.467, 12.601, 7.402], [10.24, 11.482, 11.435], [0.842, 6.797, 11.534], [1.795, 9.377, 8.579], [1.054, 1.538, 7.963], [2.769, 3.841, 0.191], [6.589, 3.04, 2.894], [11.937, 12.581, 7.373]]}}, "structure_relaxed_by_dft": {"cubic_cell_side_angstrom": 13.693, "positions_angstrom": {"Ge": [[7.451, 0.815, 9.206], [5.327, 12.756, 1.066], [9.276, 1.497, 12.095], [2.147, 2.489, 10.333], [11.491, 1.371, 5.587], [8.179, 8.116, 6.956], [3.426, 1.325, 0.481], [13.466, 0.203, 12.333], [3.208, 7.186, 8.211], [9.526, 6.104, 7.945], [2.648, 7.821, 4.255], [11.591, 8.873, 9.173], [13.327, 4.044, 6.795], [0.144, 8.079, 3.899], [8.268, 4.947, 12.77], [4.32, 1.397, 3.147], [12.384, 4.548, 3.368], [2.491, 4.442, 2.566], [8.149, 10.463, 2.741], [6.027, 1.851, 11.02], [10.924, 11.182, 5.624], [2.598, 0.429, 6.405], [9.627, 11.581, 9.313], [9.898, 4.752, 5.858], [6.415, 5.121, 9.207], [12.506, 10.18, 11.165], [5.584, 5.22, 4.712], [8.313, 7.745, 0.197], [9.246, 3.304, 3.895], [5.315, 10.261, 0.839], [2.862, 10.791, 6.397]], "S": [[9.404, 9.256, 9.665], [10.589, 4.07, 2.21], [11.873, 5.751, 5.19], [4.535, 12.876, 3.245], [4.01, 9.472, 5.01], [9.58, 1.163, 9.929], [3.287, 2.085, 5.081], [6.325, 9.163, 2.585], [9.77, 1.128, 4.208], [7.561, 5.785, 1.048], [7.218, 1.144, 12.835], [11.161, 2.976, 7.166], [10.006, 3.505, 12.664], [9.303, 6.78, 12.077], [8.549, 4.582, 9.287]], "Te": [[2.9, 5.061, 9.806], [5.804, 4.506, 11.733], [8.341, 10.962, 5.309], [13.659, 2.454, 4.393], [1.128, 12.361, 5.204], [4.234, 6.544, 2.536], [0.236, 12.199, 10.392], [7.944, 6.67, 4.674], [5.965, 7.62, 8.526], [10.071, 9.049, 1.676], [7.138, 1.846, 6.833], [10.981, 13.512, 13.429], [2.816, 9.678, 0.227], [0.371, 10.309, 2.504], [3.79, 0.497, 11.416], [1.179, 13.552, 0.774], [2.505, 5.907, 6.059], [5.028, 3.38, 7.829], [11.875, 6.272, 9.221], [3.459, 7.607, 12.163], [7.037, 11.956, 9.49], [11.727, 11.682, 3.192], [12.93, 8.501, 13.085], [6.602, 9.169, 12.524], [13.413, 2.611, 11.464], [7.932, 12.761, 1.593], [12.151, 9.103, 6.599], [0.271, 6.074, 1.936], [4.558, 12.633, 7.154], [10.146, 11.178, 11.986], [0.792, 6.783, 11.617], [2.148, 9.538, 8.581], [0.964, 1.471, 8.18], [2.825, 3.842, 0.0], [6.688, 3.075, 3.214], [11.324, 13.135, 7.315]]}}, "run_times": ["a learned potential's quench at 0.5 K/ps in LAMMPS, 4 melts to a run, 4 runs (400 atoms): 4,621 to 7,489 s each on 4 vCPUs (AMD EPYC, Intel Xeon).", "a learned potential's quench of 6 small cells in LAMMPS (79 atoms): 205 s on 4 vCPUs (AMD EPYC).", "r²SCAN-D3 relaxation, 6 runs (79 to 82 atoms): 71 to 579 s each on 16 vCPUs (AMD EPYC, Intel Xeon).", "r²SCAN-D3 single point, 6 runs (79 to 82 atoms): 11 to 15 s each on 16 vCPUs (AMD EPYC, Intel Xeon).", "HSE06 single point, 6 runs (79 to 82 atoms): 32 to 46 s each on 16 vCPUs (AMD EPYC)."]}